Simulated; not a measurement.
{"title": "Ordered monolayers of R–SH (R = 11-aminoundecyl) on bare Ag(111)", "method": "Plane-wave PAW DFT in VASP 6.6.1, at 0 K with no vibrations. rev-vdW-DF2 relaxed the structures, and r²SCAN+rVV10, optB88-vdW and BEEF-vdW are single points on those. The three vdW-DFs use VASP's recommended PAW datasets at 500 eV, and r²SCAN+rVV10 harder ones at 600 eV. The single points have real-space projectors, a dipole correction and on a metal a finer mesh of k-points than the relaxations. Smearing is Gaussian, of 0.15 eV on a metal and otherwise 0.03, and energies are extrapolated to none. At each density, rigid molecules with extended chains were packed from random starts, the learned potential PET-MAD-S with D3 relaxed and varied the best of those, and DFT relaxed the lowest few. The free molecule is the lowest of up to four conformers, with its chain extended.", "known_errors": "This kind of calculation missed our marks against measured monolayers, each of which was compared at its measured density, or else at the one with the lowest energy per molecule. For 33 layers the change of work function was off by 0.5 to 0.6 eV (69 to 87%, by the functional), mostly too negative, which is about as poor as guessing one value. Only 8 of those were measured from a clean face, and there rev-vdW-DF2 was off by 0.4 eV (56%). The tilts of 22 were off by 23° (109%), mostly too large. The thicknesses of 13 were off by 18%, and the densities of 18 by 19%, both mostly too small. The energies are unchecked. A second, harder search of 55 random layers found a packing over 0.1 eV lower for 3 of them, by up to 0.3 eV (16%). It moved their changes of work function, which depend strongly on the packing, by about 0.14 eV (12%) on average, and by up to 1.6 eV. Finer k-points moved 16 layers' energies by at most 0.02 eV (0.3% on average). The layer is a perfect crystal with at most three molecules in its cell, on a flat face. So small a cell can space the heads unevenly, which overstates a layer's crowding. A real layer has disordered chains, domains and pinholes, and may rebuild the face, as thiolates do on Cu, Ag and Au by binding adatoms. The search started from the stated form of the head, with acidic protons free to move, so another form may be lower. No barrier to forming the layer, or to its falling apart, was calculated. The energies leave out the entropy that a gas loses on binding, and any solvent, so they don't by themselves say which density forms. ", "face": {"name": "bare Ag(111)", "made": "The slab was cut from the bulk crystal, with 4 atomic layers. The lowest 2 are held at the bulk's places. It keeps the lattice constants of r²SCAN+rVV10, and was relaxed again in each layer's own cell."}, "molecule": {"formula": "C₁₁H₂₅NS", "smiles": "SCCCCCCCCCCCN", "R": "11-aminoundecyl"}, "equation": "R–SH → RS* + ½ H₂", "notation": "* marks what is on the face, and a negative energy is downhill from the clean face and the gas. A tilt is from the face's normal, and the thickness runs from the clean face's highest atom to each molecule's highest, both other than H, and is averaged over the cell's molecules. The change of work function is that of the vacuum level over the face, against that under the slab.", "layers": [{"molecules_per_nm²": 5.56, "area_per_molecule_Å²": 18.0, "molecules_in_the_cell": 2, "k_points": "6×9", "energy_of_the_equation_per_molecule_eV": {"rev-vdW-DF2": -1.64, "r²SCAN+rVV10": -1.79, "optB88-vdW": -2.05, "BEEF-vdW": -1.04}, "energy_per_area_in_rev-vdW-DF2_eV_per_nm²": -9.1, "change_of_work_function_eV": {"rev-vdW-DF2": -1.28, "r²SCAN+rVV10": -1.2, "optB88-vdW": -1.23, "BEEF-vdW": -1.01}, "work_function_of_the_clean_slab_eV": {"rev-vdW-DF2": 4.77, "r²SCAN+rVV10": 4.53, "optB88-vdW": 4.79, "BEEF-vdW": 4.65}, "tilt_of_each_tail_degrees": [15, 16], "thickness_Å": 16.8, "gauche_bonds_within_the_cell's_tails": 0, "each_molecule's_bonds_to_the_face_Å": ["S–Ag 2.51, S–Ag 2.63", "S–Ag 2.48, S–Ag 2.54, S–Ag 2.61"], "packings_relaxed_with_the_potential": 80, "DFT's_other_packings_above_it_eV_per_molecule": [0.06, 0.15]}, {"molecules_per_nm²": 4.63, "area_per_molecule_Å²": 21.6, "molecules_in_the_cell": 1, "k_points": "10×10", "energy_of_the_equation_per_molecule_eV": {"rev-vdW-DF2": -1.67, "r²SCAN+rVV10": -1.84, "optB88-vdW": -2.09, "BEEF-vdW": -1.09}, "energy_per_area_in_rev-vdW-DF2_eV_per_nm²": -7.7, "change_of_work_function_eV": {"rev-vdW-DF2": -1.07, "r²SCAN+rVV10": -0.98, "optB88-vdW": -1.06, "BEEF-vdW": -0.82}, "work_function_of_the_clean_slab_eV": {"rev-vdW-DF2": 4.77, "r²SCAN+rVV10": 4.53, "optB88-vdW": 4.8, "BEEF-vdW": 4.65}, "tilt_of_each_tail_degrees": [38], "thickness_Å": 14.3, "gauche_bonds_within_the_cell's_tails": 0, "each_molecule's_bonds_to_the_face_Å": ["S–Ag 2.52, S–Ag 2.53"], "packings_relaxed_with_the_potential": 54, "DFT's_other_packings_above_it_eV_per_molecule": [0.03, 0.03]}, {"molecules_per_nm²": 3.97, "area_per_molecule_Å²": 25.2, "molecules_in_the_cell": 2, "k_points": "4×9", "energy_of_the_equation_per_molecule_eV": {"rev-vdW-DF2": -1.66, "r²SCAN+rVV10": -1.85, "optB88-vdW": -2.07, "BEEF-vdW": -1.05}, "energy_per_area_in_rev-vdW-DF2_eV_per_nm²": -6.6, "change_of_work_function_eV": {"rev-vdW-DF2": -0.71, "r²SCAN+rVV10": -0.63, "optB88-vdW": -0.67, "BEEF-vdW": -0.48}, "work_function_of_the_clean_slab_eV": {"rev-vdW-DF2": 4.8, "r²SCAN+rVV10": 4.55, "optB88-vdW": 4.81, "BEEF-vdW": 4.67}, "tilt_of_each_tail_degrees": [47, 48], "thickness_Å": 12.3, "gauche_bonds_within_the_cell's_tails": 0, "each_molecule's_bonds_to_the_face_Å": ["S–Ag 2.50, S–Ag 2.54", "S–Ag 2.50, S–Ag 2.55, S–Ag 2.87"], "packings_relaxed_with_the_potential": 80, "DFT's_other_packings_above_it_eV_per_molecule": [0.03, 0.04]}], "between_the_densities": {"molecules_per_nm²_with_the_lowest_energy_per_molecule": {"rev-vdW-DF2": 4.63, "r²SCAN+rVV10": 3.97, "optB88-vdW": 4.63, "BEEF-vdW": 4.63}, "one_density_is_within_0.05_eV_of_the_lowest_in_every_method": true, "energy_of_each_added_molecule_eV": {"from 3.97 to 4.63 per nm²": {"rev-vdW-DF2": -1.7, "r²SCAN+rVV10": -1.7, "optB88-vdW": -2.2, "BEEF-vdW": -1.3}, "from 4.63 to 5.56 per nm²": {"rev-vdW-DF2": -1.5, "r²SCAN+rVV10": -1.6, "optB88-vdW": -1.8, "BEEF-vdW": -0.8}}, "note": "An added molecule's energy is a small difference between two layers, which magnifies their errors several times."}, "structure_of_one_layer": {"molecules_per_nm²": 4.63, "cell_Å": [[-4.324, 2.496, 0.0], [0.0, -4.993, 0.0], [0.0, 0.0, 42.0]], "atoms_Å": ["Ag -1.44 -0.83 1.00 held", "Ag 0.00 -1.66 3.35 held", "Ag -2.91 -0.01 5.74", "Ag -1.45 -0.84 8.00", "Ag -2.88 1.66 1.00 held", "Ag -1.44 0.83 3.35 held", "Ag 0.03 -0.01 5.75", "Ag -2.91 1.64 8.16", "Ag 0.00 -3.33 1.00 held", "Ag -2.88 -1.66 3.35 held", "Ag -1.44 -2.51 5.72", "Ag 0.03 -3.34 8.15", "S -1.44 -3.25 10.21", "C -1.23 -4.87 11.08", "C -0.54 -4.66 12.42", "C -0.23 -5.99 13.11", "C 0.46 -5.82 14.46", "C 0.80 -7.15 15.14", "C 1.48 -6.99 16.49", "C 1.81 -8.32 17.16", "C 2.51 -8.17 18.52", "C 2.83 -9.51 19.18", "C 3.53 -9.38 20.53", "C 3.84 -10.73 21.16", "N 4.63 -10.57 22.40", "H -0.62 -5.54 10.45", "H -2.23 -5.32 11.19", "H 0.40 -4.11 12.26", "H -1.17 -4.03 13.07", "H -1.17 -6.57 13.24", "H 0.40 -6.60 12.44", "H 1.39 -5.23 14.33", "H -0.19 -5.22 15.13", "H -0.13 -7.74 15.26", "H 1.44 -7.75 14.47", "H 0.83 -6.39 17.16", "H 2.41 -6.40 16.37", "H 2.45 -8.93 16.49", "H 0.88 -8.91 17.29", "H 3.44 -7.60 18.39", "H 1.87 -7.57 19.20", "H 3.45 -10.12 18.49", "H 1.89 -10.09 19.31", "H 2.91 -8.78 21.22", "H 4.49 -8.83 20.40", "H 4.44 -11.34 20.46", "H 2.89 -11.28 21.32", "H 4.08 -10.07 23.10", "H 4.84 -11.49 22.80"]}, "run_times": ["rev-vdW-DF2 relaxation of a molecule in VASP, with the learned potential PET-MAD-S choosing the steps, 3 runs (38 atoms): 354 to 620 s each on 32 vCPUs (AMD EPYC, Intel Xeon).", "single points of a molecule in VASP, in rev-vdW-DF2, optB88-vdW, BEEF-vdW (38 atoms): 423 s on 32 vCPUs (AMD EPYC).", "single points of a molecule in VASP, in r²SCAN+rVV10 (38 atoms): 360 s on 32 vCPUs (AMD EPYC).", "rev-vdW-DF2 relaxation of a molecule in VASP, with the learned potential PET-MAD-S choosing the steps (2 atoms): 160 s on 8 vCPUs (AMD EPYC).", "single points of a molecule in VASP, in rev-vdW-DF2, optB88-vdW, BEEF-vdW (2 atoms): 206 s on 8 vCPUs (AMD EPYC).", "single points of a molecule in VASP, in r²SCAN+rVV10 (2 atoms): 183 s on 8 vCPUs (AMD EPYC).", "search over packings with the learned potential PET-MAD-S and D3, 2 runs (94 to 102 atoms): 435 to 446 s each on 32 vCPUs (Intel Xeon).", "rev-vdW-DF2 relaxation in VASP, with the learned potential PET-MAD-S choosing the steps, 7 runs (94 to 102 atoms): 1,541 to 4,116 s each on 32 vCPUs (AMD EPYC).", "rev-vdW-DF2 relaxation in VASP, with the learned potential PET-MAD-S choosing the steps, 9 runs (12 to 49 atoms): 404 to 2,315 s each on 16 vCPUs (AMD EPYC, Intel Xeon).", "single points in VASP, in rev-vdW-DF2, optB88-vdW, BEEF-vdW, 2 runs (94 to 102 atoms): 1,877 to 3,402 s each on 32 vCPUs (AMD EPYC).", "single points in VASP, in r²SCAN+rVV10, 6 runs (12 to 102 atoms): 1,378 to 5,288 s each on 32 vCPUs (AMD EPYC, Intel Xeon).", "single points in VASP, in rev-vdW-DF2, with spin, 2 runs (94 to 102 atoms): 548 to 884 s each on 32 vCPUs (AMD EPYC, Intel Xeon).", "single points in VASP, in rev-vdW-DF2, optB88-vdW, BEEF-vdW, 4 runs (12 to 49 atoms): 2,053 to 2,822 s each on 16 vCPUs (AMD EPYC, Intel Xeon).", "search over packings with the learned potential PET-MAD-S and D3 (49 atoms): 151 s on 16 vCPUs (Intel Xeon).", "single points in VASP, in rev-vdW-DF2, with spin (49 atoms): 759 s on 16 vCPUs (Intel Xeon)."]}